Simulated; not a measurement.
{"material": "amorphous Si₇₀Al₁₆La₁₄ oxynitride with 40% N", "family": "silicate, aluminate and oxynitride glasses", "design": {"Al": 16, "Mg": 0, "Sr": 0, "La": 14, "Y": 0, "Sc": 0, "Ta": 0, "Ti": 0, "nitrogen": 40}, "nominal_atomic_percent": {"Si": 27.54, "Al": 6.29, "La": 5.51, "O": 36.39, "N": 24.26}, "method": "One small cell of this glass, which a learned potential quenched from the melt. r²SCAN in the DFT code relaxed the atoms without spin, in a cell whose volume the potential had set, and HSE06 was run on the result. A gap lies between a cell's highest filled and lowest empty levels at Γ, so tail and defect states count. The formation energy is from the elements' crystals and O₂ and N₂ molecules, with no correction. The quench is many orders of magnitude faster than any real melt's, and the glass has no hydrogen or pores, so a deposited film may be denser or lighter. This composition may crystallise, unmix or lose nitrogen when it is really melted.", "check_against_measurements": "None of these values has been checked against measurements.", "atoms_in_the_cell": {"Al": 5, "La": 5, "N": 20, "O": 29, "Si": 22}, "shows_crystalline_order": false, "formation_energy_ev_per_atom": -2.292, "r2scan_gap_ev": 3.452, "hse06_gap_ev": 4.397, "relaxation": {"converged": true, "steps": 9, "energy_change_ev": -0.097, "largest_force_left_ev_per_angstrom": 0.034}, "structure_from_the_learned_potential": {"cubic_cell_side_angstrom": 10.17, "positions_angstrom": {"Al": [[8.601, 4.273, 8.932], [0.18, 0.532, 8.108], [8.709, 7.801, 1.964], [3.79, 1.512, 9.664], [4.832, 6.55, 5.225]], "La": [[2.209, 5.201, 4.034], [9.089, 2.529, 5.505], [0.446, 8.694, 5.375], [6.307, 9.998, 3.712], [0.271, 7.538, 9.055]], "N": [[9.82, 4.67, 4.72], [0.898, 6.235, 6.922], [4.465, 10.048, 10.15], [8.828, 6.86, 5.365], [4.527, 5.4, 3.821], [2.761, 0.029, 5.24], [2.771, 4.111, 7.914], [5.387, 2.74, 9.544], [9.636, 6.188, 2.42], [1.347, 9.408, 7.446], [0.195, 1.522, 1.469], [8.242, 7.212, 7.973], [3.934, 9.574, 2.698], [7.164, 5.182, 9.663], [1.743, 2.693, 5.627], [6.751, 1.417, 5.937], [5.643, 7.644, 9.175], [6.637, 0.234, 8.554], [4.544, 5.109, 9.604], [3.122, 1.443, 7.876]], "O": [[1.153, 4.06, 1.925], [8.384, 1.5, 3.392], [7.29, 5.597, 3.415], [3.619, 7.537, 0.773], [7.605, 8.442, 3.125], [8.178, 7.591, 0.326], [1.966, 9.57, 0.724], [9.919, 9.956, 9.642], [3.405, 6.038, 6.124], [8.765, 3.616, 1.736], [8.078, 2.587, 8.864], [2.834, 6.79, 8.624], [6.435, 3.524, 4.471], [4.358, 2.118, 4.83], [6.252, 6.436, 6.182], [7.158, 8.96, 6.155], [2.336, 2.067, 3.157], [8.988, 0.381, 6.945], [4.694, 8.26, 4.805], [9.976, 9.002, 1.959], [4.256, 9.258, 7.53], [2.15, 7.78, 4.128], [5.857, 4.084, 1.813], [7.481, 1.413, 0.899], [9.927, 5.012, 9.984], [5.276, 3.627, 6.928], [2.668, 2.293, 0.55], [8.951, 4.476, 7.206], [0.546, 2.244, 7.956]], "Si": [[4.457, 3.885, 8.334], [5.275, 9.319, 8.848], [6.906, 1.689, 9.515], [2.891, 10.078, 7.087], [3.536, 9.174, 1.127], [7.322, 0.227, 6.968], [5.864, 4.344, 0.215], [2.447, 5.742, 7.382], [3.358, 8.918, 4.122], [2.763, 1.717, 4.713], [7.529, 7.351, 6.449], [1.625, 2.455, 1.736], [8.718, 1.978, 1.883], [7.241, 6.896, 9.329], [5.669, 2.667, 5.645], [4.19, 6.777, 9.607], [8.813, 5.808, 3.905], [9.706, 5.545, 6.226], [9.873, 4.789, 1.442], [0.435, 10.076, 0.962], [2.011, 2.659, 7.319], [5.946, 4.676, 3.359]]}}, "structure_relaxed_by_dft": {"cubic_cell_side_angstrom": 10.17, "positions_angstrom": {"Al": [[8.588, 4.268, 8.925], [0.167, 0.549, 8.097], [8.711, 7.795, 1.931], [3.794, 1.512, 9.688], [4.828, 6.565, 5.246]], "La": [[2.243, 5.118, 4.051], [9.067, 2.551, 5.487], [0.455, 8.675, 5.405], [6.312, 9.982, 3.701], [0.25, 7.537, 9.089]], "N": [[9.808, 4.666, 4.714], [0.878, 6.233, 6.935], [4.501, 10.055, 10.167], [8.824, 6.849, 5.363], [4.528, 5.409, 3.843], [2.791, 0.034, 5.254], [2.771, 4.116, 7.907], [5.407, 2.759, 9.558], [9.602, 6.172, 2.399], [1.351, 9.43, 7.443], [0.203, 1.493, 1.479], [8.252, 7.228, 7.971], [3.898, 9.57, 2.703], [7.161, 5.178, 9.671], [1.756, 2.695, 5.653], [6.754, 1.426, 5.932], [5.635, 7.635, 9.176], [6.641, 0.236, 8.539], [4.531, 5.106, 9.615], [3.139, 1.449, 7.898]], "O": [[1.14, 4.048, 1.908], [8.39, 1.471, 3.372], [7.275, 5.616, 3.431], [3.602, 7.548, 0.763], [7.661, 8.458, 3.122], [8.158, 7.594, 0.306], [1.996, 9.625, 0.656], [9.906, 9.96, 9.616], [3.396, 6.061, 6.143], [8.757, 3.591, 1.729], [8.08, 2.578, 8.853], [2.82, 6.796, 8.629], [6.45, 3.529, 4.482], [4.353, 2.147, 4.829], [6.251, 6.452, 6.205], [7.146, 8.964, 6.142], [2.318, 2.105, 3.186], [8.992, 0.377, 6.921], [4.701, 8.267, 4.806], [10.027, 8.93, 1.848], [4.258, 9.242, 7.546], [2.141, 7.787, 4.156], [5.847, 4.101, 1.825], [7.478, 1.399, 0.885], [9.913, 5.012, 9.98], [5.272, 3.621, 6.94], [2.696, 2.297, 0.592], [8.927, 4.48, 7.194], [0.553, 2.253, 7.967]], "Si": [[4.453, 3.882, 8.341], [5.29, 9.319, 8.856], [6.908, 1.687, 9.499], [2.913, 10.084, 7.097], [3.539, 9.187, 1.127], [7.33, 0.229, 6.948], [5.86, 4.347, 0.225], [2.439, 5.753, 7.392], [3.359, 8.91, 4.138], [2.768, 1.718, 4.729], [7.535, 7.357, 6.442], [1.619, 2.447, 1.747], [8.719, 1.959, 1.871], [7.232, 6.888, 9.32], [5.662, 2.673, 5.646], [4.176, 6.774, 9.606], [8.808, 5.806, 3.897], [9.691, 5.541, 6.22], [9.858, 4.775, 1.434], [0.456, 10.068, 0.913], [2.022, 2.657, 7.343], [5.944, 4.682, 3.377]]}}, "run_times": ["a learned potential's quench at 7 K/ps in LAMMPS, 4 melts to a run, 4 runs (399 atoms): 4,618 to 5,769 s each on 4 vCPUs (AMD EPYC).", "a learned potential's quench of 6 small cells in LAMMPS (79 atoms): 244 s on 4 vCPUs (AMD EPYC).", "r²SCAN relaxation, 6 runs (79 to 81 atoms): 35 to 121 s each on 16 vCPUs (AMD EPYC, Intel Xeon).", "r²SCAN single point, 6 runs (79 to 81 atoms): 6 to 18 s each on 16 vCPUs (AMD EPYC, Intel Xeon).", "HSE06 single point, 6 runs (79 to 81 atoms): 13 to 30 s each on 16 vCPUs (AMD EPYC)."]}